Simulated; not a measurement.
{"property": "local vibrational modes of a defect", "host": "α-Al₂O₃", "formula": "Al2O3", "defect": "C on a site of O paired with a vacancy of O", "symbol": "C_O–v_O", "charge": "-1", "space_group_of_the_host": "R-3c", "series": ["Local modes of C on a site of O paired with another defect, in α-Al₂O₃", "Local modes of C_O–v_O in α-Al₂O₃, by charge", "Local modes of C_O–v_O(-1) across hosts"], "method": "Every value is calculated by DFT, and not measured, in the plane-wave PAW program VASP 6.6.1, and is in the meta-GGA r²SCAN unless it's under another method's name. The cell has 80 sites, on the lattice of r²SCAN in our DFT code, with one mean-value k-point, a cutoff of 500 eV and the PAW files Al, C_GW_new and O_GW_new. Its charge has a uniform background, and its forces no correction for that. Each run began with a rough one in PBEsol, from neutral atoms, whose mismatch in charge can set off a BRMIX warning there. The form and spin that it starts from were the lowest at this charge in HSE06, in a search of many sites, shapes and spins in our DFT code, on an earlier build, in which this charge is stable for some Fermi levels. That leaves out states whose carrier spreads into the host's bands. Such a search misses a lower form in about 4% of cases. r²SCAN relaxed that start, and moved the light atom (C#1) by ±0.02 Å along three axes. The other force constants began as the perfect supercell's in r²SCAN, with guessed springs for new bonds. Those that a local mode needs were then calculated, by further moves along it, until at least 95% of it lay along calculated moves. That analysis is by our own code. To compare methods, the screened hybrid HSE06 and the GGAs PBEsol and RPBE were each set to relax the defect in that cell, and to move it there along the highest of those modes, up to three (only the highest of a degenerate set), allowing for a small change in their shape. All keep that one lattice. Each method's own would change its values. There is no dispersion term, spin–orbit coupling, temperature or zero-point expansion of the lattice.", "lab_check": "For modes of heavier atoms, r²SCAN passed a check against 45 measured lines in semiconductors, with none in an oxide. It found no mode for one. Its harmonic values of the rest were 2.0% off on average and 9% at worst, and its changes between defects in one host were 8% off, with the right sign in 269 of the 270 that were over 3%. HSE06 was about 2% off, and PBEsol and RPBE 3 to 4% too low. Over both H and heavier atoms, 45 isotope shifts were 4.6% off. Most of the measured lines were read in abstracts, reviews and tables, and no mode in a gap of the host's bands was among them.", "known_error": "In 95 defects in oxides, nitrides and other crystals with wide gaps, a cell of about twice this size changed local modes by 0.5% on average and 2.6% at most, but for one that relaxed otherwise. A 2×2×2 k-mesh changed those of about 120 defects by 0.2% on average and 3% at most. Harder PAW files at 950 eV changed 115 defects' modes by 0.5% on average and 7% at most. Moving every atom changed three defects' by at most 0.2%. A mode near a band's edge can count as local in one cell and not in another, and one can be missed if it's weakly localised, above all in a gap, or if it lies mostly on a displaced neighbour. Under 1,000 cm⁻¹ HSE06's values, which come from its forces, are now and then rough. ", "definitions": "A local mode here lies outside the perfect crystal's phonon bands (over 1% above their top, or in a gap and 2.5% clear of them), and has at least 30% of its kinetic energy on the light atoms and their neighbours. The defect's other atoms may have modes of their own, which are given apart, and only where they were calculated and lie over 2% above the bands. The point group is that of the atoms within about 3 Å of the defect, to 0.05 Å. Modes that it makes degenerate are given as one, at their mean, since the cell's shape and its k-points can split them, and can lower the point group too. Wavenumbers are harmonic unless they're called anharmonic, and are for each element's commonest isotope. Whether a mode shows in infrared absorption or Raman scattering isn't calculated. A light atom's force constants and own wavenumbers are with every other atom held, along its three principal axes, and aren't lines of a spectrum. Its quartiles are those of the wavenumbers among which its kinetic energy along that axis is shared once all atoms move. Inside the host's bands these are rough, since they rest mostly on the perfect crystal's force constants, and are no sharp lines. A small v is a vacancy.", "structure_in_r²SCAN": {"shape": "One C lies on a 4-fold site of O, with 4 Al at 1.85 to 1.91 Å. A 4-fold site of O is empty, 2.36 Å from the C.", "point_group": "C1", "atoms_Å": {"C#1": "0.000 0.000 0.000", "Al#2": "0.602 -1.541 -0.822", "Al#3": "0.495 1.150 -1.397", "Al#4": "0.464 1.216 1.355", "Al#5": "-1.732 -0.145 0.781"}, "largest_force_left_eV/Å": 0.005}, "electrons_in_r²SCAN": {"net_spin_μB": 1, "moments_in_the_atoms'_spheres_μB": {"C#1": 0.14}, "least_gap_within_one_spin_at_the_k_point_eV": 1.68, "energies_of_other_net_spins_above_it_unrelaxed_eV": {"3 μB": 4.25}}, "top_of_the_host's_phonon_bands_in_r²SCAN": "877 cm⁻¹, from the force constants of a perfect cell of 190 sites. Those lack the long-range field of the longest longitudinal optical waves, which may lie higher, or in a gap. Without that field a gap among the optical bands can also close, and a mode in it then isn't listed.", "local_modes": [{"r²SCAN_wavenumber_cm⁻¹": 1061, "degeneracy": 1, "lies": "21% above the host's phonon bands", "shares_of_its_kinetic_energy": {"C#1": 0.82, "Al#2": 0.08, "Al#4": 0.03}, "moves_for_a_longest_of_1": {"C#1": "-0.33 0.62 0.71", "Al#2": "0.07 -0.16 -0.10", "Al#3": "0.02 0.01 -0.04", "Al#4": "-0.01 -0.09 -0.10", "Al#5": "0.05 -0.01 -0.04"}, "changes_of_bonds_with_those_moves": {"C#1–Al#2": 1.15, "C#1–Al#3": 0.28, "C#1–Al#4": -0.96, "C#1–Al#5": -0.61}, "direction_of_C#1's_move": "45° from the c axis", "isotopes_in_r²SCAN": [{"change": "¹³C in place of ¹²C at C#1", "wavenumber_cm⁻¹": 1027, "shift_cm⁻¹": -34.0}], "by_method_cm⁻¹": {"r²SCAN": 1061, "HSE06": 1058, "PBEsol": 1037, "RPBE": 1051}, "methods'_range_as_%_of_their_mean": 2.2}, {"r²SCAN_wavenumber_cm⁻¹": 913, "degeneracy": 1, "lies": "4% above the host's phonon bands, but so near them that the longest longitudinal optical waves, which the cell lacks, may reach it", "shares_of_its_kinetic_energy": {"C#1": 0.68, "Al#3": 0.1, "Al#5": 0.03}, "moves_for_a_longest_of_1": {"C#1": "-0.42 -0.77 0.48", "Al#2": "-0.01 0.09 0.02", "Al#3": "0.06 0.18 -0.18", "Al#4": "0.03 0.06 0.02", "Al#5": "0.11 0.04 -0.07"}, "changes_of_bonds_with_those_moves": {"C#1–Al#2": -0.38, "C#1–Al#3": 1.2, "C#1–Al#4": 0.31, "C#1–Al#5": -0.77}, "direction_of_C#1's_move": "61° from the c axis", "isotopes_in_r²SCAN": [{"change": "¹³C in place of ¹²C at C#1", "wavenumber_cm⁻¹": 890, "shift_cm⁻¹": -23.2}], "by_method_cm⁻¹": {"r²SCAN": 913, "HSE06": 912, "PBEsol": 894, "RPBE": 904}, "methods'_range_as_%_of_their_mean": 2.1}], "light_atoms_in_r²SCAN": [{"atom": "C#1", "neighbours_Å": {"Al#2": 1.847, "Al#3": 1.876, "Al#4": 1.879, "Al#5": 1.905}, "principal_axes": [{"axis": "0.34 -0.61 -0.72", "force_constant_eV/Å²": 42.6, "own_wavenumber_cm⁻¹": 982, "quartiles_cm⁻¹": [1060, 1060, 1060]}, {"axis": "-0.42 -0.78 0.46", "force_constant_eV/Å²": 29.2, "own_wavenumber_cm⁻¹": 813, "quartiles_cm⁻¹": [750, 910, 910]}, {"axis": "0.84 -0.14 0.52", "force_constant_eV/Å²": 15.2, "own_wavenumber_cm⁻¹": 588, "quartiles_cm⁻¹": [370, 650, 700]}]}], "bonds_by_method_Å": {"mean from C#1 to Al#2, Al#3, Al#4 and Al#5": {"r²SCAN": 1.877, "HSE06": 1.876, "PBEsol": 1.881, "RPBE": 1.878}}, "host_crystal": {"primitive_cell_Å": ["-4.7596 0.0000 0.0000", "2.3798 -4.1219 0.0000", "-2.3798 1.3740 4.3321"], "supercell_matrices": {"80 sites": [[-2, -2, 0], [-2, 0, 0], [0, 0, -2]]}}, "run_times": ["r²SCAN relaxation, force constants and local modes, in VASP, in the small cell (79 atoms): 2,887 s on 16 vCPUs (AMD EPYC).", "HSE06 relaxation and displacements, in VASP, in the small cell (79 atoms): 1,820 s on 32 vCPUs (AMD EPYC).", "PBEsol relaxation and displacements, in VASP, in the small cell (79 atoms): 490 s on 16 vCPUs (Intel Xeon).", "RPBE relaxation and displacements, in VASP, in the small cell (79 atoms): 532 s on 16 vCPUs (Intel Xeon).", "r²SCAN single point at another spin, in VASP, in the small cell (79 atoms): 117 s on 16 vCPUs (Intel Xeon)."]}